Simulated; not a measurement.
{"formula": "BaNi3Au2", "space_group": "P6/mmm", "property": "magnetic ground state among collinear orders", "method": {"name": "r²SCAN", "program": "dft", "known_error": "On metals of V to Ni other than oxides and halides in our tests, it told rightly whether a magnet has a net moment or is an antiferromagnet in 82 of 96, made strong magnets' net moments 14% too large on average, and gave moments to 13 of 22 that have no magnetic order. Its competing phases and elements may have used any of our builds. Put on one zero, their energies agreed within 0.13 meV per atom in nine of ten, but about one magnetic run in fifty ended in another state."}, "notes": ["The moments are spins alone, and a site's is that within a sphere whose radius is about 0.4 of its atom's shortest bond.", "The values with spin–orbit coupling rest on a further run, with no atom moved and the spins started along c. All the others leave it out.", "Moments that are too large can reverse the polarisation's sign, as they do in iron.", "In our tests r²SCAN made most magnetic metals' net moments too large, a few by over half. A weak moment can be several times too large, and even a large one may not be real."], "caution": "Some of these results are doubtful; see the notes after them.", "values": {"magnetic_order": "ferromagnetic", "kind_of_order_is_decided_in_this_method": false, "net_moment_μB_per_formula_unit": 1.29, "magnetisation_T": 0.14, "site_moments_μB": {"Ni": 0.51}, "spin_polarisation_at_fermi_level_percent": -58, "with_spin_orbit": {"sizes_of_spin_moments_μB": {"Ni": 0.55}, "net_spin_moment_μB_per_formula_unit": 1.45}, "without_it_on_the_same_k_points": {"sizes_of_spin_moments_μB": {"Ni": 0.56}, "net_spin_moment_μB_per_formula_unit": 1.48}, "list_of_orders": [{"order": "parallel spins", "energy_meV_per_magnetic_atom": 0}, {"order": "spins opposed in none of the Ni–Ni pairs at 2.74 Å, all at 4.13 Å and all at 4.75 Å (0.6 μB on only 2/3 of the Ni)", "energy_meV_per_magnetic_atom": 0.9}, {"order": "spins opposed in 1/3 of the Ni–Ni pairs at 2.74 Å, half at 4.13 Å and 2/3 at 4.75 Å", "energy_meV_per_magnetic_atom": 17.2}, {"order": "spins opposed in 1/3 of the Ni–Ni pairs at 2.74 Å, none at 4.13 Å and 2/3 at 4.75 Å", "energy_meV_per_magnetic_atom": 22}]}, "structure": {"cell": {"a": 5.49, "c": 4.133}, "sites": [["Ba", "1a", 0, 0, 0], ["Ni", "3g", 0.5, 0, 0.5], ["Au", "2c", "1/3", "2/3", 0]], "relaxed_in": "r²SCAN", "starting_structure": "a guess, made by putting other elements into a known structure and scaling its cell"}, "ground_state": {"method": "r²SCAN", "program": "dft", "energy_above_hull_meV_per_atom": 288}, "notes_on_the_results": {"notes": ["By their coarse meshes of k-points, the list's energies can be several meV off.", "The polarisation is averaged over about 0.1 eV, and is negative since it favours the minority spin.", "The magnetic order is undecided, since the lowest states are too close to rank with confidence. One of them has opposed spins and no net moment, and the values are for another.", "This is the lowest state found from ten collinear starts. The list's distances and energies, per Ni, are from rougher runs with fewer k-points, on the structure relaxed from parallel spins. With the two compared states relaxed and with the full k-points, the best other state lies 0.2 meV per Ni higher. The list leaves out further states, from +26 up."]}}